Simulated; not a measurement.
{"property": "segregation of a dopant, solute or vacancy to a planar fault", "host": "InAs", "host_structure": "zinc-blende", "fault": "coherent twin boundary on (1 1 1)", "guest": "B on a site of In, neutral", "series": ["Guests on sites of In at the coherent twin boundary on (1 1 1) in zinc-blende InAs"], "definition": "A segregation energy is that of the cell with the guest at a site, less that with it at the reference, 8.4 Å from the fault's middle. A negative one means that the fault binds the guest. The twin is a rotated one, which keeps the crystal's polarity. The record is for this charge alone, which needn't be the stable one.", "method": "r²SCAN, with plane waves and PAW, in a fixed periodic cell of 240 sites, in which the faults lie 18 Å apart and the guest 15.0 Å from its images. The learned potential PET-MAD, which knows no charge, relaxed 20 starts, with the guest or its neighbours pushed off each site. r²SCAN relaxed every atom, from each ideal site, shaken and without symmetry. The plane waves faded out smoothly about a cutoff of 390 eV, with Gaussian smearing of 0.01 eV, and energies are taken to zero width. The k-mesh was 2×2×1, shifted off Γ. The DFT code's search for lower electronic states ran on each final structure, and included magnetic ones. HSE06 and PBEsol repeated the main sites as single points on r²SCAN's structures, at 300 and 300 eV. The structures were scaled by 0.996 for PBEsol, which brings the pure host to that functional's own volume. There is no spin–orbit coupling, and no vibration or temperature. Neighbours are listed out to 3.23 Å, or to 1.22 times the nearest one's distance if that is more.", "known_errors": "No segregation energy has been checked against a measurement. Wider or longer cells moved ten guests' energies by 0.003 eV (3%) on average, and at most by 0.019. A search with about three times the starts, and harder shakes, changed one of 32 cases drawn at random by over 0.01 eV: an interstitial H, by 0.08. None of those guests had a lone pair.", "segregation_energy_on_the_site_nearest_the_fault's_middle_eV": {"r2SCAN": 0.049, "HSE06": 0.043, "PBEsol": 0.042}, "agreement": "The methods agree on the sign. They span 0.007, or 16% of their mean size.", "lowest_site_near_the_fault": {"height_ang": 2.21, "segregation_energy_eV": {"r2SCAN": -0.017, "HSE06": -0.019, "PBEsol": -0.023}}, "sites": [{"height_ang": -1.33, "segregation_energy_eV": {"r2SCAN": 0.049, "HSE06": 0.043, "PBEsol": 0.042}, "r2SCAN": {"without_the_guest": {"stacking": "hexagonal", "neighbours_ang": "3 As at 2.647, 1 As at 2.654", "bader_charge_e": 0.85}, "neighbours_ang": "3 As at 2.188, 1 As at 2.210", "move_off_the_site_ang": 0.01, "bader_charge_e": 0.24, "gap_on_a_mesh_that_misses_the_band_edges_eV": 1.17}}, {"height_ang": 2.21, "segregation_energy_eV": {"r2SCAN": -0.017, "HSE06": -0.019, "PBEsol": -0.023}, "r2SCAN": {"without_the_guest": {"stacking": "cubic", "neighbours_ang": "4 As at 2.645", "bader_charge_e": 0.85}, "neighbours_ang": "1 As at 2.183, 3 As at 2.190", "move_off_the_site_ang": 0.0, "bader_charge_e": 0.24, "gap_on_a_mesh_that_misses_the_band_edges_eV": 1.17}}, {"height_ang": -4.86, "segregation_energy_eV": {"r2SCAN": 0.008}, "r2SCAN": {"without_the_guest": {"stacking": "cubic", "neighbours_ang": "4 As at 2.645", "bader_charge_e": 0.85}, "neighbours_ang": "1 As at 2.185, 3 As at 2.193", "move_off_the_site_ang": 0.01, "bader_charge_e": 0.24, "gap_on_a_mesh_that_misses_the_band_edges_eV": 1.16}}, {"height_ang": 5.73, "segregation_energy_eV": {"r2SCAN": -0.002}, "r2SCAN": {"without_the_guest": {"stacking": "cubic", "neighbours_ang": "4 As at 2.645", "bader_charge_e": 0.84}, "neighbours_ang": "1 As at 2.184, 3 As at 2.192", "move_off_the_site_ang": 0.0, "bader_charge_e": 0.24, "gap_on_a_mesh_that_misses_the_band_edges_eV": 1.16}}, {"height_ang": -8.38, "role": "the reference", "stands_at_eV": 0.0, "r2SCAN": {"without_the_guest": {"stacking": "cubic", "neighbours_ang": "4 As at 2.645", "bader_charge_e": 0.84}, "neighbours_ang": "1 As at 2.184, 3 As at 2.192", "move_off_the_site_ang": 0.0, "bader_charge_e": 0.24, "gap_on_a_mesh_that_misses_the_band_edges_eV": 1.17}}], "change_in_the_fault's_energy_for_each_percent_of_those_sites_mJ_per_m2": {"about": "It's an estimate for dilute guests spread at random, with no segregation. One part sums the energies on the 3 atomic planes of In nearest the fault, and is uncertain by about 0.1, from the reference alone. The other is from the clean fault's energies in the DFT code under biaxial strains of ±2%, as each per cent changes the lattice by −0.223%, taken as alike along all axes.", "r2SCAN": 0.0, "its_parts": {"from_the_sites": 0.4, "from_the_lattice": -0.4}}, "relaxation_volume_at_the_reference_from_the_cell's_pressure_r2SCAN_ang3": -38.2, "clean_fault_r2SCAN": {"energy_mJ_per_m2": 13.7, "expansion_along_the_normal_ang": 0.008, "volume_for_each_site_ang3": 28.51}, "perfect_crystal_r2SCAN": {"space_group": "F-43m (216)", "unstrained_cell_to_which_the_indices_refer": {"a_ang": 6.109, "b_ang": 6.109, "c_ang": 6.109, "alpha": 90.0, "beta": 90.0, "gamma": 90.0}, "bulk_modulus_at_fixed_shape_and_sites_GPa": 57, "unstrained_gap_eV": 0.09}, "structures_r2SCAN": {"about": "The atoms are those nearest the guest, in Å from it, with z along the fault's normal.", "cell_ang": [[12.959, -7.482, 0.0], [0.0, 14.964, 0.0], [0.0, 0.0, 35.287]], "at_a_height_of_-1.33_ang": ["B 0.000 0.000 0.000", "As 1.788 1.033 -0.719", "As -0.001 -2.067 -0.720", "As -1.791 1.032 -0.720", "As -0.002 -0.001 2.210", "In 2.077 1.199 -3.399", "In -0.001 -2.400 -3.399", "In -2.079 1.199 -3.399", "In 2.064 3.636 0.020", "In 4.181 -0.030 0.020", "In 2.115 -3.608 0.019", "In -2.067 3.636 0.019", "In 2.092 1.208 3.415", "In -2.117 -3.607 0.020", "In -4.182 -0.030 0.019", "In -0.002 -2.420 3.415", "In -2.098 1.209 3.416"], "at_the_reference": ["B 0.000 0.000 0.000", "As -0.001 0.000 2.184", "As 1.790 1.033 -0.728", "As -0.001 -2.069 -0.728", "As -1.792 1.033 -0.728", "In -2.098 -1.211 3.387", "In 2.096 -1.211 3.388", "In -0.001 2.421 3.387", "In 2.075 1.197 -3.410", "In -0.001 -2.398 -3.411", "In -2.077 1.197 -3.411", "In 2.077 3.631 0.001", "In 4.183 -0.017 0.001", "In 2.104 -3.617 0.001", "In -2.080 3.631 0.000", "In -2.107 -3.616 0.001", "In -4.185 -0.017 0.001"]}, "run_times": ["r²SCAN relaxation of the perfect crystal, in the DFT code (2 atoms): 10 s on 8 vCPUs (AMD EPYC).", "r²SCAN relaxation of a fault, with single points of it and of the perfect crystal, in the DFT code (20 atoms): 141 s on 16 vCPUs (AMD EPYC).", "a search of a guest's sites and forms on the learned potential PET-MAD (240 atoms): 127 s on 16 vCPUs (AMD EPYC).", "r²SCAN runs of the wide cell without a guest, in the DFT code, 2 runs (240 atoms): 131 to 528 s each on 16 vCPUs (AMD EPYC, AMD EPYC 9755).", "r²SCAN relaxation and single point of a guest at one site, in the DFT code, 5 runs (240 atoms): 1,048 to 1,444 s each on 16 vCPUs (AMD EPYC, Intel Xeon).", "HSE06 single points on r²SCAN's structures, in the DFT code (240 atoms): 120 s on one H100.", "PBEsol search for the perfect crystal's volume, in the DFT code (2 atoms): 4 s on 8 vCPUs (AMD EPYC).", "PBEsol single points on r²SCAN's structures, in the DFT code, 3 runs (240 atoms): 582 to 1,236 s each on 16 vCPUs (AMD EPYC, AMD EPYC 9755)."]}